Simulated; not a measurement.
{"formula": "Ge(BF4)2", "space_group": "C2", "property": "orbital make-up of the electronic states", "method": {"name": "r²SCAN+rVV10, with Löwdin's projections of the states", "program": "our DFT code", "known_error": "In our tests on 61 crystals, our DFT code and VASP agreed within 0.05 eV on a centre and 1 point on a share nine times in ten, but another choice of orbitals often changes a share by 10 to 60% of itself, and typically moves a centre by 0.1 eV, or by 0.3 for an early metal's d and 0.7 for a metal's p."}, "notes": ["Our DFT code projects the states on free atoms' orbitals, made orthogonal by Löwdin's method, and our own script averages over energy, so counts and shares are approximate.", "A shell's centre is the mean energy of the middle 80% of its filled states, over all its element's atoms, and its marks are the means around their 10% and 90% points. Its count includes its share of the bonds, so a formally empty shell has one too.", "What a shell has below the lowest energy that is counted, as in the 2s bands of N, O and F, is left out, so its count can be short.", "Energies are from the valence-band top, and states are counted down to −12 eV, or −17 for Ge 4s. A shell may have gaps between its marks, so its centre is a mean and needn't be a level. Weight in a distant band can pull a mark far out, and the centre too.", "The shares of the highest filled and the lowest empty state are means over any states that are degenerate with them. Those within 0.3 eV can differ, since a flatter band nearby can outweigh that state.", "The rest of the states lies in shells that aren't named, such as most elements' outer s, or in no orbital, as between the atoms.", "The remaining notes are on the crystal's structure and ground state.", "The gap of a halide in r²SCAN+rVV10 is typically 25 to 35% too narrow, by our tests."], "values": {"filled_shells": {"Ge 4s": {"electrons_per_atom": 1.8, "centre_eV": -3.18, "lower_mark_eV": -8.3, "upper_mark_eV": -0.1}, "Ge 4p": {"electrons_per_atom": 0.8, "centre_eV": -3.75, "lower_mark_eV": -6.9, "upper_mark_eV": -0.2}, "B 2p": {"electrons_per_atom": 0.8, "centre_eV": -5.36, "lower_mark_eV": -6.3, "upper_mark_eV": -3.7}, "F 2p": {"electrons_per_atom": 5.5, "centre_eV": -3.25, "lower_mark_eV": -6.3, "upper_mark_eV": -1.3}}, "shares_within_0.3_eV_of_the_valence_band_top_percent": {"F 2p": 45, "Ge 4s": 45, "Ge 4p": 8, "B 2p": 1, "the rest": 1}, "shares_within_0.3_eV_of_the_conduction_band_bottom_percent": {"Ge 4p": 83, "F 2p": 8, "B 2p": 1, "the rest": 8}, "shares_of_the_highest_filled_state_percent": {"F 2p": 46, "Ge 4s": 45, "Ge 4p": 7, "B 2p": 1, "the rest": 1}, "shares_of_the_lowest_empty_state_percent": {"Ge 4p": 83, "F 2p": 7, "the rest": 9}}, "structure": {"cell": {"a": 9.132, "b": 5.015, "c": 6.019, "beta": 112.21}, "sites": [["Ge", "2a", 0, 0, 0], ["B", "4c", 0.1973, 0.8234, 0.6903], ["F", "4c", 0.1269, 0.3123, 0.1818], ["F", "4c", 0.1367, 0.603, 0.7552], ["F", "4c", 0.1498, 0.0577, 0.7763], ["F", "4c", 0.1666, 0.8443, 0.4509]], "relaxed_in": "r²SCAN+rVV10", "starting_structure": "a guess, made by putting other elements into another crystal's structure, and relaxing or resizing it with learned potentials"}, "ground_state": {"method": "r²SCAN+rVV10", "program": "our DFT code", "energy_above_hull_meV_per_atom": 1, "magnetic_order": "none"}, "run_times": {"this_property": ["Our DFT code, r²SCAN+rVV10 single point with density of states (11 atoms, 180 k-points, 1,690-point k-mesh for the density of states): 29 s on 16 vCPUs (AMD EPYC)."]}}